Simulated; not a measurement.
{"formula": "Hf5S8", "space_group": "C2/m", "property": "plasma frequency and Fermi velocity", "method": {"name": "r²SCAN", "program": "The DFT code and BoltzTraP2 26.3.1", "known_error": "In our tests on 28 metals, its plasma frequencies missed the measured ones by 13% in the median and were mostly too high, most of all in the magnets Fe and FeSn, at 1.7 and 2.6 times the measured."}, "notes": ["BoltzTraP2 interpolated the bands from 216 irreducible k-points. The sums over the Fermi surface are at 300 K, without spin–orbit coupling. The plasma frequency is Drude's, unscreened. All electrons are taken to have one mean free path λ, which isn't calculated. Correlations that make electrons heavier are left out."], "values": {"plasma_frequency_eV": 2.83, "rms_fermi_velocity_1e5_m_per_s": 4.59, "resistivity_times_mean_free_path_1e-16_ohm_m2": 29.2, "lowest_plasma_frequency_eV": 1.34, "highest_plasma_frequency_eV": 3.45, "resistivity_times_mean_free_path_along_best_axis_1e-16_ohm_m2": 19.9, "resistivity_times_mean_free_path_along_worst_axis_1e-16_ohm_m2": 108}, "structure": {"cell": {"a": 12.107, "b": 7.203, "c": 8.622, "beta": 133.84}, "sites": [["Hf", "2a", 0, 0, 0], ["Hf", "4h", 0, 0.2611, 0.5], ["Hf", "4i", 0.2586, 0, 0.0077], ["S", "4i", 0.0353, 0, 0.3305], ["S", "4i", 0.4574, 0, 0.6657], ["S", "8j", 0.2084, 0.2478, 0.1707]], "relaxed_in": "r²SCAN", "starting_structure": "a guess, made by putting other elements into another crystal's structure, and relaxing or resizing it with learned potentials"}, "ground_state": {"method": "r²SCAN", "program": "dft", "energy_above_hull_meV_per_atom": 29, "magnetic_order": "none"}, "notes_on_the_results": {"notes": ["The plasma frequency is 3.45 eV normal to the ab plane, 3.21 along b and 1.34 along a, with a root mean square of 2.83. On their own k-mesh, these sums have 0.30 states per eV and atom at the Fermi level.", "The resistivity times λ is 19.9 × 10⁻¹⁶ Ω m² normal to the ab plane, 23.2 along b and 108 along a, with a harmonic mean of 29.2.", "The remaining notes are on the crystal's structure and ground state.", "The crystal lies 29 meV per atom above another structure of this formula, one built by analogy with a form of InHf₄S₈, in space group R-3m."]}, "run_times": {"this_property": ["r²SCAN single point with band energies, 3 runs (13 atoms, 180 k-points): from 14 s (bands at 88 k-points) to 28 s (bands at 320 k-points) on 16 vCPUs (AMD EPYC), summing to 60 s.", "BoltzTraP2, band interpolation and Boltzmann transport, 2 runs (13 atoms, 6 bands): 4 s (88 irreducible k-points) and 4 s (216 irreducible k-points) on 4 vCPUs (Intel Xeon).", "Together these used 17 vCPU-minutes."]}}